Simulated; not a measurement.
{"formula": "Cr2RuSe4", "space_group": "P-1", "property": "altermagnetism and spin splitting", "method": {"name": "r²SCAN", "program": "dft", "known_error": "Its classing of a given order agreed with a second analysis for all 137 antiferromagnets in our tests, so it is as sure as the calculated order and structure."}, "notes": ["The remaining notes are on the crystal's structure and ground state.", "r²SCAN can choose the wrong magnetic order, or give one to a crystal that really has none."], "caution": "The crystal's structure or ground state is in some doubt; see the notes after the results.", "values": {"is_altermagnet": false, "largest_spin_moment_within_a_sphere_μB": 2.43}, "structure": {"cell": {"a": 6.679, "b": 6.687, "c": 6.516, "alpha": 93.64, "beta": 93.17, "gamma": 93.17}, "sites": [["Cr", "2i", 0.0915, 0.2827, 0.4469], ["Cr", "2i", 0.2836, 0.9556, 0.5979], ["Ru", "2i", 0.0484, 0.9141, 0.2468], ["Se", "2i", 0.1219, 0.7837, 0.8764], ["Se", "2i", 0.2279, 0.6325, 0.3863], ["Se", "2i", 0.2774, 0.2817, 0.7811], ["Se", "2i", 0.368, 0.1268, 0.2759]], "relaxed_in": "r²SCAN", "starting_structure": "a guess, made by putting other elements into another crystal's structure, and relaxing or resizing it with learned potentials"}, "ground_state": {"method": "r²SCAN", "program": "dft", "energy_above_hull_meV_per_atom": 106, "magnetic_order": "antiferromagnetic"}, "notes_on_the_results": {"notes": ["In the calculated order, spins are opposed in all of the Cr1–Cr2 pairs at 2.80 Å and in all at 2.88 Å. An element's sites are numbered as they come in the structure. The real crystal's pattern can be another.", "It isn't an altermagnet, since a translation takes one spin's atoms to the other's, which makes the two spins' bands the same at every k-point. None of the orders that were searched is one.", "The remaining notes are on the crystal's structure and ground state.", "Calculated moments can open a gap as narrow as this crystal's in one that is really a metal, as r²SCAN's do in TaSe₂, though a real gap may also be wider."]}}